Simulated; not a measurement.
{"formula": "Cs4Cu6S5", "space_group": "P31m", "property": "effective masses", "method": {"name": "r²SCAN+rVV10 without spin–orbit coupling or phonons, as the bare bands' conductivity masses, averaged over each edge's carriers at 300 K", "program": "The DFT code and BoltzTraP2 26.3.1", "known_error": "We have no test on bands as narrow as its holes', whose masses depend strongly on the functional, and whose real carriers often hop as small polarons, while in our tests the electrons' masses of 12 semiconductors were 8% off HSE06's."}, "notes": ["A carrier's mass is the harmonic mean over directions.", "The distance to the next band is the least at one k-point, among the states within 0.1 eV of the edge.", "Spin–orbit coupling splits a degenerate valence top, and can make the holes' density-of-states mass lighter.", "The remaining notes are on the crystal's structure and ground state.", "r²SCAN+rVV10 puts Cu's and Ag's filled d levels too high, so such a compound's gap is typically 0.6 to 1.1 eV too narrow, and can close."], "caution": "The crystal's structure or ground state is in some doubt; see the notes after the results.", "values": {"electron_mass_mₑ": 0.62, "electron_masses_by_direction_mₑ": {"in the ab plane": 0.62, "along c": 0.63}, "electron_density_of_states_mass_mₑ": 1.4, "effective_density_of_conduction_states_at_300_K_per_cm3": 4.2e+19, "conduction_bottom_at": "M", "distance_to_the_next_conduction_band_eV": 0.12, "hole_mass_mₑ": 3.2, "hole_masses_by_direction_mₑ": {"in the ab plane": 2.5, "along c": 7.7}, "hole_density_of_states_mass_mₑ": 4.8, "effective_density_of_valence_states_at_300_K_per_cm3": 2.6e+20, "valence_top_at": "A", "distance_to_the_next_valence_band_eV": 0.0}, "structure": {"cell": {"a": 9.082, "c": 6.447}, "sites": [["Cs", "1a", 0, 0, 0], ["Cs", "3c", 0.3665, 0, 0.424], ["Cu", "6d", 0.1678, 0.6777, 0.8906], ["S", "2b", "1/3", "2/3", 0.1213], ["S", "3c", 0.7005, 0, 0.6775]], "relaxed_in": "r²SCAN+rVV10", "starting_structure": "a guess, made by putting other elements into another crystal's structure, and relaxing or resizing it with learned potentials"}, "ground_state": {"method": "r²SCAN+rVV10", "program": "dft", "energy_above_hull_meV_per_atom": 33, "magnetic_order": "none"}, "notes_on_the_results": {"notes": ["Two bands meet at the valence top, to within 5 meV.", "The remaining notes are on the crystal's structure and ground state.", "The crystal's relaxation moved far from the starting structure."]}, "run_times": {"this_property": ["r²SCAN+rVV10 single point with band energies, 5 runs (15 atoms, 24 k-points): from 17 s (bands at 26 k-points) to 1.8 min (bands at 320 k-points) on 16 vCPUs (Intel Xeon), summing to 4.3 min.", "BoltzTraP2, band interpolation and Boltzmann transport (15 atoms, 7 bands, 338 irreducible k-points): 5 s on 4 vCPUs (Intel Xeon).", "Together these used 69 vCPU-minutes."]}}